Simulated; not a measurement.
{"formula": "Fr2Li3GaO4", "space_group": "Ibam", "property": "orbital make-up of the electronic states", "method": {"name": "r²SCAN, with Löwdin's projections of the states", "program": "our DFT code", "known_error": "In our tests on 61 crystals, our DFT code and VASP agreed within 0.05 eV on a centre and 1 point on a share nine times in ten, but another choice of orbitals often changes a share by 10 to 60% of itself, and typically moves a centre by 0.1 eV, or by 0.3 for an early metal's d and 0.7 for a metal's p."}, "notes": ["Our DFT code projects the states on free atoms' orbitals, made orthogonal by Löwdin's method, and our own script averages over energy, so counts and shares are approximate.", "A shell's centre is the mean energy of the middle 80% of its filled states, over all its element's atoms, and its marks are the means around their 10% and 90% points. Its count includes its share of the bonds, so a formally empty shell has one too.", "What a shell has below the lowest energy that is counted, as in the 2s bands of N, O and F, is left out, so its count can be short.", "Energies are from the valence-band top, and states are counted down to −12 eV, or −17 for Ga 4s. A shell may have gaps between its marks, so its centre is a mean and needn't be a level. Weight in a distant band can pull a mark far out, and the centre too.", "The shares of the highest filled and the lowest empty state are means over any states that are degenerate with them. Those within 0.3 eV can differ, since a flatter band nearby can outweigh that state.", "The values leave out spin–orbit coupling.", "The remaining notes are on the crystal's structure and ground state.", "Nearly all the compounds of Fr from which the hull is built are copies of like elements' compounds, so a missing competing phase is likelier than usual.", "The gap in r²SCAN is typically 20 to 30% too narrow, by our tests."], "caution": "Some of these results are doubtful; see the notes after them.", "structure": {"cell": {"a": 5.1, "b": 10.149, "c": 12.049}, "sites": [["Fr", "8j", 0.2419, 0.1267, 0], ["Li", "4a", 0, 0, 0.25], ["Li", "8g", 0, 0.2409, 0.25], ["Ga", "4b", 0.5, 0, 0.25], ["O", "16k", 0.2317, 0.3829, 0.1794]], "relaxed_in": "r²SCAN", "starting_structure": "a guess, made by putting other elements into another crystal's structure, with its cell estimated from like compounds, by learned potentials and a fit to DFT's volumes"}, "values": {"filled_shells": {"Ga 4s": {"electrons_per_atom": 0.5, "centre_eV": -4.24, "lower_mark_eV": -5.2, "upper_mark_eV": -4.1}, "Ga 4p": {"electrons_per_atom": 0.9, "centre_eV": -2.4, "lower_mark_eV": -5.7, "upper_mark_eV": -1.7}, "O 2p": {"electrons_per_atom": 5.3, "centre_eV": -1.07, "lower_mark_eV": -2.9, "upper_mark_eV": -0.2}}, "shares_within_0.3_eV_of_the_valence_band_top_percent": {"O 2p": 95, "the rest": 5}, "shares_within_0.3_eV_of_the_conduction_band_bottom_percent": {"O 2p": 7, "Ga 4s": 6, "the rest": 87}, "shares_of_the_highest_filled_state_percent": {"O 2p": 91, "Ga 4p": 1, "the rest": 8}, "shares_of_the_lowest_empty_state_percent": {"Ga 4s": 5, "O 2p": 5, "the rest": 90}}, "ground_state": {"method": "r²SCAN", "program": "our DFT code", "energy_above_hull_meV_per_atom": 0, "magnetic_order": "none"}, "notes_on_the_results": {"notes": ["The rest of the states lies in shells that aren't named, such as most elements' outer s, or in no orbital, as between the atoms. At the conduction-band bottom it is so large that the named shells are a poor description. Most metals' empty p shells aren't projected on, so their neighbours' counts and shares take in part of that weight."]}, "run_times": {"this_property": ["Our DFT code, r²SCAN single point with density of states (20 atoms, 6×6×6 k-mesh, 12×12×12 k-mesh for the density of states): 2.7 min on 16 vCPUs (Intel Xeon)."]}}